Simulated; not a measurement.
{"property": "nucleation of a metal on a surface: a small cluster, flat against heaped", "metal": "Ag", "atoms": 5, "substrate": "bare Si(100), with buckled dimers (p(2×2))", "series": ["Ag clusters on bare Si(100), with buckled dimers (p(2×2)), by the number of atoms", "Clusters of 5 atoms on bare Si(100), with buckled dimers (p(2×2)), by the metal", "Clusters of 5 Ag atoms, by the substrate"], "slab": "The slab was cut from the bulk crystal, with 7 atomic layers and an H-capped back. The lowest 2 layers and their H are held. Its cell has 72 atoms. The p(2×2) buckling stands in for the real face's closely related c(4×2).", "method": "Plane-wave PAW DFT, with a dipole correction, a 2×2 k-mesh shifted off Γ and 0.03 eV of Gaussian smearing, from which the energies are extrapolated to none. r²SCAN+rVV10 (cutoff 510 eV) chose the structures. PBEsol (510 eV) and rev-vdW-DF2 (510 eV) relaxed those again wherever they give a value, with no wider search. All are on r²SCAN+rVV10's lattice. In the DFT code each final energy had a search for lower electronic states with collinear spins, which doesn't try every magnetic order. There is no spin–orbit, zero-point or thermal term, and no vibrations were calculated. The free atom is in each method's lowest state, which needn't be the real atom's.", "search": "The learned potentials PET-MAD-S v1.6.0 and PET-OMat-S v1.0.0 (with D3) and a third one relaxed 470 random, grown and altered starts, and any that split or came within 4.3 Å of its periodic image was dropped. r²SCAN+rVV10 at 450 eV on a 1×1 k-mesh shifted off Γ began to relax 22 of their low structures, and went on with 5, of which 2 had the full settings. A potential also chose some of the relaxations' steps, but every structure here ends on DFT's own forces (at most 0.06 eV/Å, or 0.08 in the other relaxed methods). In PBEsol the lone adatom is a lower one, at another site or spin than the one that is printed, from a separate search for its diffusion in the same cell. The clusters had no such search, so that is left out of the agreement on the binding's sign.", "definitions": "A cluster is heaped if an atom sits on top of others, or stands over 1.2 Å above one and clearly further from the slab, so an upright one counts. Any other is called flat, and can be tilted, puckered or even three-dimensional. Either may be a saddle. One under which a bond of the slab has parted counts apart, as reacted. Reactions, alloying and defects weren't searched for. But for their difference, the energies are of the lower of flat and heaped, and a positive binding is a gain.", "known_errors": "This method missed our own marks against measurements. In r²SCAN+rVV10, dimers' binding on metals had a median error of 47% (0.09 eV; always guessing the measured median gives 34%), too strong in 6 of 14, with the right sign in 10 of 11 changes over 0.1 eV. Lone atoms' binding, nearly all on metals, had a median error of 26% (0.53 eV; always guessing the measured median gives 15%), too strong in 21 of 26, with the right sign in 48 of 62 changes over 0.1 eV. Whether the flat cluster of six is the lower gave the observed wetting in 50 of 59 pairs, and wrongly said 'wets' in 9 and 'does not wet' in 0, while guessing that metals alone are wetted gets 50. No nitride, silica or passivated face was among these. A search of twice the effort from another seed, on 25 random pairs of this sort, ended over 0.1 eV lower for 8 of 129 structures and as much higher for 1 (by at most 1.2 eV, or 11% of that one's binding against free atoms). It found 6 forms that the first hadn't, and missed 3. With a denser mesh (and a metal one layer thicker) or a wider sheet, the binding per atom of 12 clusters of four against free atoms moved by at most 0.09 eV (2%). Heaped less flat moved by at most 0.11 eV (10% of its mean size), but for one case whose new search missed the lowest heap, by 2.0 eV.", "doubts": ["Some of these results are doubtful; see the notes after them."], "energies_eV": {"heaped less flat, for the whole cluster (positive if flat is lower)": {"r²SCAN+rVV10": 1.14, "PBEsol": 0.89, "rev-vdW-DF2": 0.9}, "binding per atom, against lone adatoms": {"r²SCAN+rVV10": 0.18, "PBEsol": 0.22, "rev-vdW-DF2": 0.22}, "binding of the last atom, against a lone adatom": {"r²SCAN+rVV10": 0.43, "PBEsol": 0.33, "rev-vdW-DF2": 0.3}, "energy per atom over the bulk metal": {"r²SCAN+rVV10": 0.21, "PBEsol": 0.19, "rev-vdW-DF2": 0.16}, "binding per atom, against free atoms": {"r²SCAN+rVV10": 2.96, "PBEsol": 2.9, "rev-vdW-DF2": 2.61}, "binding against two clusters, of 3 and 2 atoms": {"r²SCAN+rVV10": 0.37, "PBEsol": 0.89, "rev-vdW-DF2": 0.67}}, "agreement_on_the_sign": {"heaped less flat, for the whole cluster (positive if flat is lower)": "all 3 methods agree", "binding per atom, against lone adatoms": "all 2 methods agree"}, "structures_in_r²SCAN+rVV10": {"surface_cell_ang": [[10.87, 0.0], [0.0, 10.87]], "flat": {"shape": "planar", "raised_atoms": 0, "distances_between_neighbours_ang": [2.74, 2.74, 2.78, 2.82, 2.95, 3.11], "each_atom's_nearest_in_the_slab_ang": ["Si 2.57, Si 2.59", "Si 2.67, Si 2.70", "Si 2.55, Si 2.62, Si 2.86", "Si 2.56, Si 2.61, Si 2.85", "Si 2.73, Si 2.73"], "heights_over_the_clean_slab's_highest_atom_but_H_ang": [0.81, 0.73, 1.21, 1.2, 0.61], "largest_move_of_a_slab_atom_but_H_ang": 0.85, "bader_charge_e": 0.17, "atoms'_Hirshfeld_moments_muB": [0.0, 0.0, 0.0, 0.0, 0.0], "moment_of_the_cell_muB": 1.0, "highest_filled_and_lowest_empty_level_on_the_mesh_from_the_vacuum_eV": [-4.83, -4.27], "binding_within_the_cluster_lifted_off_and_frozen_eV": 5.4, "binding_of_that_frozen_cluster_to_the_slab_eV": 9.42, "distance_to_its_periodic_image_ang": 6.6, "atoms_from_its_middle_ang": ["Ag 3.05 3.07 -0.10", "Ag 0.88 0.85 -0.18", "Ag -1.83 0.26 0.29", "Ag 0.26 -1.82 0.29", "Ag -2.36 -2.36 -0.30"], "nearest_slab_atoms_ang": ["Si -1.20 2.24 -1.20", "Si 2.24 -1.21 -1.22", "Si 1.49 4.93 -0.96", "Si 4.92 1.48 -0.93", "Si -0.31 -4.01 -1.02", "Si -4.01 -0.31 -1.03", "Si 0.57 -2.33 -2.50", "Si -2.35 0.60 -2.50", "Si -2.09 -4.92 -2.33", "Si -5.02 -2.06 -2.31", "Si 3.35 0.50 -2.42"]}, "heaped": {"shape": "three-dimensional", "raised_atoms": 1, "distances_between_neighbours_ang": [2.66, 2.67, 2.81, 2.83, 2.84, 3.09, 3.29], "each_atom's_nearest_in_the_slab_ang": ["Si 2.54, Si 2.54", "Si 2.67, Si 2.68", "Si 2.46, Si 2.65, Si 2.67", "Si 2.47, Si 2.65, Si 2.71", "Si 4.39"], "heights_over_the_clean_slab's_highest_atom_but_H_ang": [0.77, 0.77, 1.05, 1.1, 3.1], "largest_move_of_a_slab_atom_but_H_ang": 0.84, "bader_charge_e": -0.02, "atoms'_Hirshfeld_moments_muB": [0.0, 0.0, 0.0, 0.0, 0.0], "moment_of_the_cell_muB": -1.0, "highest_filled_and_lowest_empty_level_on_the_mesh_from_the_vacuum_eV": [-4.33, -4.14], "binding_within_the_cluster_lifted_off_and_frozen_eV": 5.23, "binding_of_that_frozen_cluster_to_the_slab_eV": 8.46, "distance_to_its_periodic_image_ang": 6.5, "atoms_from_its_middle_ang": ["Ag -2.76 -2.74 -0.59", "Ag -0.42 -0.43 -0.58", "Ag 2.33 0.16 -0.30", "Ag 0.14 2.34 -0.26", "Ag 0.71 0.67 1.74"], "nearest_slab_atoms_ang": ["Si 4.49 0.53 -1.44", "Si 0.50 4.49 -1.42", "Si -4.58 -1.20 -1.45", "Si -1.22 -4.57 -1.43", "Si -1.92 1.50 -1.69", "Si 1.48 -1.91 -1.73", "Si 2.66 -0.22 -2.92", "Si -0.26 2.70 -2.92"]}}, "lone_adatom": {"binding_against_the_free_atom_eV": {"r²SCAN+rVV10": 2.79, "PBEsol": 2.67, "rev-vdW-DF2": 2.39}, "in_r²SCAN+rVV10": {"each_atom's_nearest_in_the_slab_ang": ["Si 2.49, Si 2.54"], "heights_over_the_clean_slab's_highest_atom_but_H_ang": [0.83], "largest_move_of_a_slab_atom_but_H_ang": 0.84, "bader_charge_e": 0.03, "atoms'_Hirshfeld_moments_muB": [0.0], "moment_of_the_cell_muB": 1.0, "highest_filled_and_lowest_empty_level_on_the_mesh_from_the_vacuum_eV": [-5.07, -4.59]}}, "free_atom's_unpaired_electrons": {"r²SCAN+rVV10": 1.0, "PBEsol": 1.0, "rev-vdW-DF2": 1.0, "HSE06+D3(BJ)": 1.0}, "bulk_metal_cohesive_energy_eV": {"r²SCAN+rVV10": 3.17, "PBEsol": 3.09, "rev-vdW-DF2": 2.77}, "clean_slab_in_r²SCAN+rVV10": {"band_edges_from_the_vacuum_on_a_2x2_mesh_through_Gamma_eV": [-5.36, -4.98]}, "other_runs": "Those of the lone adatom, the clean slab and the other references are in this pair's record of two atoms, and each smaller cluster's in its own.", "notes_on_the_results": {"doubts": ["Under the lone adatom, a slab atom over 4.5 Å away moved by 0.5 Å, so its energy may include a change of the surface itself.", "Under the heaped cluster of 4, a slab atom over 4.5 Å away moved by 0.5 Å, so its energy may include a change of the surface itself.", "The program questioned the state or energy of the lone adatom in HSE06+D3(BJ) (dispersion_reference_change) and the clean slab in HSE06+D3(BJ) (dispersion_reference_change)."]}, "run_times": ["relaxations with a learned potential, and not DFT, 5 runs (77 atoms): 1 to 18 s each on one shared H100.", "search for a cluster's structures on the learned potential PET-MAD-S v1.6.0 (77 atoms): 364 s on 8 vCPUs (AMD EPYC).", "search for a cluster's structures on the learned potential PET-OMat-S v1.0.0 (77 atoms): 234 s on 8 vCPUs (AMD EPYC).", "r²SCAN+rVV10 points of a first look at a cluster, in the DFT code, 9 runs (77 atoms): 47 to 203 s each on 8 vCPUs (AMD EPYC, AMD EPYC 9755, Intel Xeon).", "r²SCAN+rVV10 points of a first look at a cluster (first steps chosen on PET-MAD-S v1.6.0, corrected to them), in the DFT code, 8 runs (77 atoms): 71 to 297 s each on 8 vCPUs (AMD EPYC, AMD EPYC 9755, Intel Xeon).", "r²SCAN+rVV10 points of a first look at a cluster (first steps chosen on PET-OMat-S v1.0.0, corrected to them), in the DFT code, 5 runs (77 atoms): 94 to 116 s each on 8 vCPUs (AMD EPYC, AMD EPYC 9755, Intel Xeon).", "r²SCAN+rVV10 points that relax a cluster (first steps chosen on PET-OMat-S v1.0.0, corrected to them), in the DFT code, 3 runs (77 atoms): 117 to 245 s each on 8 vCPUs (AMD EPYC, Intel Xeon).", "r²SCAN+rVV10 points that relax a cluster (first steps chosen on PET-MAD-S v1.6.0, corrected to them), in the DFT code, 2 runs (77 atoms): 85 to 445 s each on 8 vCPUs (AMD EPYC, Intel Xeon).", "r²SCAN+rVV10 points that relax a cluster, with the search for lower states (first steps chosen on PET-OMat-S v1.0.0, corrected to them), in the DFT code (77 atoms): 234 s on 16 vCPUs (Intel Xeon 6975P-C).", "r²SCAN+rVV10 points that relax a cluster, with the search for lower states (first steps chosen on PET-MAD-S v1.6.0, corrected to them), in the DFT code (77 atoms): 192 s on 16 vCPUs (Intel Xeon).", "PBEsol points that relax a cluster, with the search for lower states (first steps chosen on PET-OMat-S v1.0.0, corrected to them), in the DFT code (77 atoms): 104 s on 16 vCPUs (AMD EPYC).", "rev-vdW-DF2 points that relax a cluster, with the search for lower states (first steps chosen on PET-OMat-S v1.0.0, corrected to them), in the DFT code (77 atoms): 287 s on 16 vCPUs (Intel Xeon).", "r²SCAN+rVV10 single points of a cluster lifted off its slab, with the search for lower states, in the DFT code, 2 runs (5 atoms): 81 to 124 s each on 8 vCPUs (AMD EPYC, Intel Xeon).", "PBEsol points that relax a cluster, with the search for lower states (first steps chosen on PET-MAD-S v1.6.0, corrected to them), in the DFT code (77 atoms): 266 s on 16 vCPUs (Intel Xeon).", "rev-vdW-DF2 points that relax a cluster, with the search for lower states (first steps chosen on PET-MAD-S v1.6.0, corrected to them), in the DFT code (77 atoms): 207 s on 16 vCPUs (AMD EPYC)."]}